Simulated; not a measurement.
{"property": "nucleation of a metal on a surface: a small cluster, flat against heaped", "metal": "Al", "atoms": 2, "substrate": "monolayer MoS₂", "series": ["Al clusters on monolayer MoS₂, by the number of atoms", "Clusters of 2 atoms on monolayer MoS₂, by the metal", "Clusters of 2 Al atoms, by the substrate"], "slab": "It's one free-standing layer. Its cell has 48 atoms.", "method": "Plane-wave PAW DFT, with a dipole correction, a 2×2 k-mesh and 0.03 eV of Gaussian smearing, from which the energies are extrapolated to none. r²SCAN+rVV10 (cutoff 450 eV) chose the structures. PBEsol (420 eV) and rev-vdW-DF2 (420 eV) relaxed those again wherever they give a value, with no wider search. Each of these has its own lattice constant. HSE06+D3(BJ) (420 eV) gives single points on r²SCAN+rVV10's structures. In the DFT code each final energy had a search for lower electronic states with collinear spins, which doesn't try every magnetic order. There is no spin–orbit, zero-point or thermal term, and no vibrations were calculated. The free atom is in each method's lowest state, which needn't be the real atom's.", "search": "The learned potentials PET-MAD-S v1.6.0 and PET-OMat-S v1.0.0 (with D3) and a third one relaxed 350 random, grown and altered starts, and any that split or came within 4.3 Å of its periodic image was dropped. r²SCAN+rVV10 at 450 eV on a 1×1 k-mesh shifted off Γ began to relax 12 of their low structures, and went on with 8, of which 2 had the full settings. A potential also chose some of the relaxations' steps, but every structure here ends on DFT's own forces (at most 0.06 eV/Å, or 0.08 in the other relaxed methods).", "definitions": "A cluster is heaped if an atom sits on top of others, or stands over 1.2 Å above one and clearly further from the slab, so an upright one counts. Any other is called flat, and can be tilted, puckered or even three-dimensional. Either may be a saddle. One under which a bond of the slab has parted counts apart, as reacted. Reactions, alloying and defects weren't searched for. But for their difference, the energies are of the lower of flat and heaped, and a positive binding is a gain.", "known_errors": "This method missed our own marks against measurements. In r²SCAN+rVV10, dimers' binding on metals had a median error of 47% (0.09 eV; always guessing the measured median gives 34%), too strong in 6 of 14, with the right sign in 10 of 11 changes over 0.1 eV. Lone atoms' binding, nearly all on metals, had a median error of 26% (0.53 eV; always guessing the measured median gives 15%), too strong in 21 of 26, with the right sign in 48 of 62 changes over 0.1 eV. Whether the flat cluster of six is the lower gave the observed wetting in 50 of 59 pairs, and wrongly said 'wets' in 9 and 'does not wet' in 0, while guessing that metals alone are wetted gets 50. No nitride, silica or passivated face was among these. A search of twice the effort from another seed, on 25 random pairs of this sort, ended over 0.1 eV lower for 8 of 129 structures and as much higher for 1 (by at most 1.2 eV, or 11% of that one's binding against free atoms). It found 6 forms that the first hadn't, and missed 3. With a denser mesh (and a metal one layer thicker) or a wider sheet, the binding per atom of 12 clusters of four against free atoms moved by at most 0.09 eV (2%). Heaped less flat moved by at most 0.11 eV (10% of its mean size), but for one case whose new search missed the lowest heap, by 2.0 eV.", "doubts": ["Some of these results are doubtful; see the notes after them."], "energies_eV": {"binding per atom, against lone adatoms": {"r²SCAN+rVV10": 0.18, "PBEsol": 0.26, "rev-vdW-DF2": 0.17, "HSE06+D3(BJ)": 0.06}, "binding of the last atom, against a lone adatom": {"r²SCAN+rVV10": 0.35, "PBEsol": 0.53, "rev-vdW-DF2": 0.34, "HSE06+D3(BJ)": 0.11}, "energy per atom over the bulk metal": {"r²SCAN+rVV10": 2.03, "PBEsol": 1.89, "rev-vdW-DF2": 1.66}, "binding per atom, against free atoms": {"r²SCAN+rVV10": 1.71, "PBEsol": 1.92, "rev-vdW-DF2": 1.69, "HSE06+D3(BJ)": 1.77}}, "agreement_on_the_sign": {"binding per atom, against lone adatoms": "all 4 methods agree"}, "forms_not_found": {"heaped": "Of the heaped structures that r²SCAN+rVV10 followed, 4 became flat."}, "structures_in_r²SCAN+rVV10": {"surface_cell_ang": [[12.69, 0.0], [6.34, 10.99]], "flat": {"shape": "a line", "raised_atoms": 0, "distances_between_neighbours_ang": [2.74], "each_atom's_nearest_in_the_slab_ang": ["S 2.45, S 2.54, S 2.81", "S 2.47, S 2.48, S 2.82"], "heights_over_the_clean_slab's_highest_atom_but_H_ang": [1.88, 1.86], "largest_move_of_a_slab_atom_but_H_ang": 0.12, "bader_charge_e": 1.71, "atoms'_Hirshfeld_moments_muB": [0.0, 0.0], "moment_of_the_cell_muB": 0.0, "highest_filled_and_lowest_empty_level_on_the_mesh_from_the_vacuum_eV": [-4.2, -3.94], "binding_within_the_cluster_lifted_off_and_frozen_eV": 1.63, "binding_of_that_frozen_cluster_to_the_slab_eV": 1.79, "distance_to_its_periodic_image_ang": 10.0, "atoms_from_its_middle_ang": ["Al -1.37 0.04 0.01", "Al 1.37 -0.04 -0.01"], "nearest_slab_atoms_ang": ["S 0.00 1.05 -1.75", "S 1.57 -1.72 -1.82", "S -1.58 -1.72 -1.82", "S -3.19 1.03 -1.89", "S 3.18 1.04 -1.89"]}}, "states_in_HSE06+D3(BJ)": {"flat": {"moment_of_the_cell_muB": 0.0, "highest_filled_and_lowest_empty_level_on_the_mesh_from_the_vacuum_eV": [-4.17, -3.75]}, "clean slab": {"band_edges_from_the_vacuum_on_a_3x3_mesh_through_Gamma_eV": [-6.38, -4.23]}}, "lone_adatom": {"binding_against_the_free_atom_eV": {"r²SCAN+rVV10": 1.53, "PBEsol": 1.65, "rev-vdW-DF2": 1.52, "HSE06+D3(BJ)": 1.71}, "in_r²SCAN+rVV10": {"each_atom's_nearest_in_the_slab_ang": ["S 2.55, S 2.56, S 2.56"], "heights_over_the_clean_slab's_highest_atom_but_H_ang": [1.76], "largest_move_of_a_slab_atom_but_H_ang": 0.04, "bader_charge_e": 1.02, "atoms'_Hirshfeld_moments_muB": [0.0], "moment_of_the_cell_muB": 1.0, "work_function_eV": 3.95}}, "free_atom's_unpaired_electrons": {"r²SCAN+rVV10": 1.0, "PBEsol": 1.0, "rev-vdW-DF2": 1.0, "HSE06+D3(BJ)": 1.0}, "bulk_metal_cohesive_energy_eV": {"r²SCAN+rVV10": 3.74, "PBEsol": 3.81, "rev-vdW-DF2": 3.35}, "clean_slab_in_r²SCAN+rVV10": {"band_edges_from_the_vacuum_on_a_3x3_mesh_through_Gamma_eV": [-6.16, -4.39]}, "notes_on_the_results": {"doubts": ["The program questioned the state or energy of the lone adatom in HSE06+D3(BJ) (changed_filling, unconfirmed_state)."]}, "run_times": ["relaxations with a learned potential, and not DFT, 5 runs (49 to 50 atoms): 1 to 13 s each on one shared H100.", "search for a cluster's structures on the learned potential PET-MAD-S v1.6.0, 2 runs (49 to 50 atoms): 50 to 126 s each on 8 vCPUs (AMD EPYC, Intel Xeon).", "search for a cluster's structures on the learned potential PET-OMat-S v1.0.0, 2 runs (49 to 50 atoms): 57 to 122 s each on 8 vCPUs (AMD EPYC, Intel Xeon).", "r²SCAN+rVV10 points of a first look at a cluster, in the DFT code, 6 runs (49 to 50 atoms): 55 to 237 s each on 8 vCPUs (AMD EPYC, Intel Xeon).", "r²SCAN+rVV10 points of a first look at a cluster (first steps chosen on PET-MAD-S v1.6.0, corrected to them), in the DFT code, 5 runs (49 to 50 atoms): 78 to 238 s each on 8 vCPUs (AMD EPYC, Intel Xeon).", "r²SCAN+rVV10 points of a first look at a cluster (first steps chosen on PET-OMat-S v1.0.0, corrected to them), in the DFT code, 7 runs (49 to 50 atoms): 67 to 261 s each on 8 vCPUs (AMD EPYC, Intel Xeon).", "r²SCAN+rVV10 points that relax a cluster, in the DFT code, 4 runs (49 to 50 atoms): 68 to 658 s each on 8 vCPUs (AMD EPYC, Intel Xeon).", "r²SCAN+rVV10 points that relax a cluster (first steps chosen on PET-MAD-S v1.6.0, corrected to them), in the DFT code, 2 runs (49 to 50 atoms): 210 to 399 s each on 8 vCPUs (Intel Xeon).", "r²SCAN+rVV10 points that relax a cluster (first steps chosen on PET-OMat-S v1.0.0, corrected to them), in the DFT code, 6 runs (49 to 50 atoms): 69 to 601 s each on 8 vCPUs (AMD EPYC, Intel Xeon).", "r²SCAN+rVV10 points that relax a cluster, with the search for lower states, in the DFT code, 2 runs (50 atoms): 194 to 500 s each on 16 vCPUs (AMD EPYC, Intel Xeon).", "PBEsol points that relax a cluster, with the search for lower states, in the DFT code (50 atoms): 69 s on 16 vCPUs (AMD EPYC 9R45).", "rev-vdW-DF2 points that relax a cluster, with the search for lower states, in the DFT code (50 atoms): 261 s on 16 vCPUs (Intel Xeon).", "HSE06+D3(BJ) single point of a cluster on its slab, with the search for lower states, in the DFT code (50 atoms): 1,877 s on 32 vCPUs (AMD EPYC 9755).", "r²SCAN+rVV10 single points of a cluster lifted off its slab, with the search for lower states, in the DFT code (2 atoms): 274 s on 8 vCPUs (AMD EPYC 9755).", "r²SCAN+rVV10 scan of a sheet's lattice constant in the DFT code (3 atoms): 13 s on 8 vCPUs (AMD EPYC).", "r²SCAN+rVV10 relaxation of a clean slab (48 atoms): 125 s on 16 vCPUs (AMD EPYC).", "test of whether clusters break a slab's bonds, on the learned potential PET-MAD-S v1.6.0 (52 atoms): 88 s on 4 vCPUs (AMD EPYC).", "test of whether clusters break a slab's bonds, on the learned potential PET-OMat-S v1.0.0 (52 atoms): 70 s on 4 vCPUs (AMD EPYC).", "drawing of a cluster's random starts, 14 runs (49 to 54 atoms): 1 to 3 s each on 4 vCPUs (AMD EPYC, Intel Xeon).", "r²SCAN+rVV10 points that relax a cluster, with the search for lower states (first steps chosen on PET-OMat-S v1.0.0, corrected to them), in the DFT code (49 atoms): 278 s on 16 vCPUs (AMD EPYC).", "PBEsol scan of a sheet's lattice constant in the DFT code (3 atoms): 12 s on 8 vCPUs (AMD EPYC).", "PBEsol relaxation of a clean slab, 2 runs (48 atoms): 7 to 36 s each on 16 vCPUs (AMD EPYC).", "PBEsol points that relax a cluster, with the search for lower states (first steps chosen on PET-OMat-S v1.0.0, corrected to them), in the DFT code (49 atoms): 118 s on 16 vCPUs (AMD EPYC).", "rev-vdW-DF2 scan of a sheet's lattice constant in the DFT code (3 atoms): 16 s on 8 vCPUs (AMD EPYC).", "rev-vdW-DF2 relaxation of a clean slab, 2 runs (48 atoms): 13 to 48 s each on 16 vCPUs (AMD EPYC).", "rev-vdW-DF2 points that relax a cluster, with the search for lower states (first steps chosen on PET-OMat-S v1.0.0, corrected to them), in the DFT code (49 atoms): 771 s on 16 vCPUs (Intel Xeon).", "HSE06+D3(BJ) single point of a cluster on its slab, with the search for lower states, in the DFT code (49 atoms): 63 s on one H200.", "r²SCAN+rVV10 single point of a clean slab, with the search for lower states, in the DFT code (48 atoms): 108 s on 16 vCPUs (AMD EPYC).", "r²SCAN+rVV10 states of a free atom in the DFT code (1 atoms): 222 s on 8 vCPUs (AMD EPYC).", "r²SCAN+rVV10 relaxation of a bulk metal in the DFT code (1 atoms): 7 s on 8 vCPUs (AMD EPYC).", "r²SCAN+rVV10 single point of a clean slab, for its band edges, in the DFT code (48 atoms): 11 s on one H200.", "PBEsol single point of a clean slab, with the search for lower states, in the DFT code (48 atoms): 35 s on 16 vCPUs (AMD EPYC).", "PBEsol states of a free atom in the DFT code (1 atoms): 65 s on 8 vCPUs (AMD EPYC).", "PBEsol relaxation of a bulk metal in the DFT code (1 atoms): 5 s on 8 vCPUs (AMD EPYC).", "rev-vdW-DF2 single point of a clean slab, with the search for lower states, in the DFT code (48 atoms): 43 s on 16 vCPUs (AMD EPYC).", "rev-vdW-DF2 states of a free atom in the DFT code (1 atoms): 147 s on 8 vCPUs (AMD EPYC).", "rev-vdW-DF2 relaxation of a bulk metal in the DFT code (1 atoms): 6 s on 8 vCPUs (AMD EPYC).", "HSE06+D3(BJ) single point of a clean slab, with the search for lower states, in the DFT code (48 atoms): 298 s on 32 vCPUs (AMD EPYC).", "HSE06+D3(BJ) states of a free atom in the DFT code (1 atoms): 56 s on 8 vCPUs (AMD EPYC).", "HSE06+D3(BJ) single point of a clean slab, for its band edges, in the DFT code (48 atoms): 9 s on one H200."]}